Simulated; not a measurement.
{"material": "amorphous Si₉₄Ti₆ oxynitride with 14% N", "family": "silicate, aluminate and oxynitride glasses", "design": {"Al": 0, "Mg": 0, "Sr": 0, "La": 0, "Y": 0, "Sc": 0, "Ta": 0, "Ti": 6, "nitrogen": 14}, "nominal_atomic_percent": {"Si": 32.76, "Ti": 2.09, "O": 56.03, "N": 9.12}, "method": "One small cell of this glass, which a learned potential quenched from the melt. r²SCAN in the DFT code relaxed the atoms without spin, in a cell whose volume the potential had set, and HSE06 was run on the result. A gap lies between a cell's highest filled and lowest empty levels at Γ, so tail and defect states count. The formation energy is from the elements' crystals and O₂ and N₂ molecules, with no correction. The quench is many orders of magnitude faster than any real melt's, and the glass has no hydrogen or pores, so a deposited film may be denser or lighter. This composition may crystallise, unmix or lose nitrogen when it is really melted.", "check_against_measurements": "None of these values has been checked against measurements.", "atoms_in_the_cell": {"N": 8, "O": 46, "Si": 27, "Ti": 2}, "shows_crystalline_order": false, "formation_energy_ev_per_atom": -2.601, "r2scan_gap_ev": 3.775, "hse06_gap_ev": 4.98, "relaxation": {"converged": true, "steps": 8, "energy_change_ev": -0.089, "largest_force_left_ev_per_angstrom": 0.044}, "structure_from_the_learned_potential": {"cubic_cell_side_angstrom": 10.544, "positions_angstrom": {"N": [[7.443, 2.09, 9.92], [2.206, 5.908, 3.419], [6.467, 6.696, 0.327], [3.228, 6.623, 6.219], [1.84, 4.031, 4.939], [3.466, 10.517, 5.039], [2.405, 8.489, 3.344], [1.856, 7.333, 0.777]], "O": [[1.804, 7.141, 8.556], [1.6, 1.439, 6.304], [8.685, 2.056, 2.257], [8.489, 1.082, 7.98], [7.434, 9.189, 3.492], [5.573, 3.115, 1.688], [8.329, 5.037, 6.554], [4.701, 8.531, 10.087], [6.066, 6.551, 6.037], [4.816, 9.59, 2.722], [2.236, 10.119, 10.5], [0.553, 3.822, 2.408], [3.033, 3.763, 2.083], [3.828, 6.087, 9.982], [4.776, 8.482, 7.451], [1.5, 4.806, 9.895], [4.253, 7.014, 1.834], [4.665, 2.577, 5.511], [10.013, 2.946, 5.956], [1.368, 3.752, 7.544], [8.158, 8.614, 9.388], [10.14, 2.919, 9.408], [8.825, 6.307, 10.505], [7.177, 6.477, 8.292], [7.345, 2.826, 5.62], [10.006, 8.278, 3.544], [0.86, 6.604, 5.978], [8.705, 9.009, 1.311], [5.889, 1.773, 7.575], [7.926, 4.382, 1.452], [0.089, 8.717, 10.007], [8.12, 6.76, 2.566], [0.806, 10.286, 4.534], [3.81, 1.616, 0.537], [3.86, 1.709, 3.159], [0.71, 9.704, 1.836], [2.014, 2.082, 9.415], [5.872, 4.318, 7.224], [6.635, 0.516, 1.696], [9.524, 0.421, 10.268], [3.823, 0.168, 8.74], [1.787, 9.123, 6.704], [6.298, 10.21, 8.864], [4.767, 8.194, 4.762], [5.988, 0.667, 4.319], [8.868, 4.355, 4.128]], "Si": [[2.691, 7.117, 2.313], [1.9, 10.485, 5.735], [7.657, 7.106, 9.657], [4.727, 7.449, 6.171], [7.759, 5.973, 1.194], [6.874, 5.582, 7.018], [4.873, 9.457, 8.76], [6.929, 1.105, 8.576], [4.484, 1.268, 4.567], [9.212, 9.374, 10.375], [8.578, 8.316, 2.759], [0.82, 9.18, 3.358], [1.141, 3.412, 9.108], [1.882, 7.482, 6.967], [1.098, 2.998, 6.131], [2.079, 5.79, 5.158], [4.075, 2.558, 1.82], [9.061, 1.712, 9.403], [1.287, 8.959, 0.498], [3.826, 9.207, 3.956], [2.197, 6.297, 9.912], [5.948, 2.898, 6.45], [1.922, 4.242, 3.175], [6.28, 10.239, 3.032], [2.958, 0.879, 9.926], [8.676, 3.764, 5.606], [4.816, 7.082, 0.297]], "Ti": [[9.299, 3.687, 2.539], [7.119, 2.209, 1.243]]}}, "structure_relaxed_by_dft": {"cubic_cell_side_angstrom": 10.544, "positions_angstrom": {"N": [[7.443, 2.084, 9.978], [2.235, 5.886, 3.407], [6.47, 6.717, 0.327], [3.261, 6.646, 6.196], [1.858, 4.02, 4.939], [3.461, 10.507, 5.025], [2.393, 8.478, 3.335], [1.864, 7.312, 0.772]], "O": [[1.824, 7.119, 8.534], [1.592, 1.429, 6.289], [8.703, 2.099, 2.283], [8.445, 1.162, 7.983], [7.404, 9.159, 3.46], [5.566, 3.131, 1.716], [8.328, 5.029, 6.562], [4.705, 8.533, 10.06], [6.13, 6.631, 6.024], [4.791, 9.637, 2.701], [2.257, 10.087, 10.517], [0.531, 3.829, 2.447], [3.003, 3.738, 2.044], [3.833, 6.081, 9.981], [4.778, 8.524, 7.422], [1.514, 4.79, 9.894], [4.261, 7.032, 1.832], [4.668, 2.559, 5.527], [10.023, 2.955, 5.982], [1.387, 3.723, 7.556], [8.171, 8.606, 9.354], [10.143, 2.91, 9.416], [8.822, 6.309, 10.503], [7.147, 6.44, 8.322], [7.346, 2.79, 5.708], [9.987, 8.285, 3.546], [0.892, 6.586, 5.966], [8.703, 8.986, 1.284], [5.825, 1.86, 7.676], [7.907, 4.382, 1.434], [0.096, 8.7, 9.994], [8.148, 6.743, 2.555], [0.801, 10.28, 4.523], [3.858, 1.57, 0.552], [3.844, 1.719, 3.182], [0.685, 9.679, 1.828], [2.014, 2.064, 9.453], [5.838, 4.379, 7.153], [6.645, 0.538, 1.714], [9.518, 0.395, 10.226], [3.816, 0.174, 8.733], [1.789, 9.113, 6.685], [6.302, 10.23, 8.862], [4.795, 8.218, 4.732], [5.99, 0.662, 4.32], [8.808, 4.313, 4.145]], "Si": [[2.697, 7.107, 2.31], [1.899, 10.476, 5.719], [7.665, 7.103, 9.652], [4.76, 7.478, 6.149], [7.757, 5.975, 1.185], [6.884, 5.609, 6.999], [4.876, 9.473, 8.746], [6.902, 1.153, 8.609], [4.489, 1.26, 4.577], [9.217, 9.352, 10.351], [8.575, 8.307, 2.739], [0.801, 9.172, 3.354], [1.148, 3.393, 9.12], [1.905, 7.476, 6.945], [1.105, 2.994, 6.133], [2.119, 5.783, 5.15], [4.074, 2.546, 1.826], [9.051, 1.717, 9.42], [1.285, 8.936, 0.504], [3.818, 9.204, 3.932], [2.209, 6.286, 9.898], [5.925, 2.916, 6.483], [1.922, 4.224, 3.166], [6.271, 10.237, 3.033], [2.971, 0.858, 9.948], [8.66, 3.737, 5.638], [4.819, 7.091, 0.29]], "Ti": [[9.277, 3.726, 2.548], [7.108, 2.232, 1.277]]}}, "run_times": ["a learned potential's quench at 7 K/ps in LAMMPS, 4 melts to a run, 4 runs (396 to 399 atoms): 4,044 to 4,147 s each on 4 vCPUs (AMD EPYC).", "a learned potential's quench of 6 small cells in LAMMPS (83 atoms): 198 s on 4 vCPUs (AMD EPYC).", "r²SCAN relaxation, 6 runs (78 to 83 atoms): 34 to 88 s each on 16 vCPUs (Intel Xeon).", "r²SCAN single point, 6 runs (78 to 83 atoms): 8 to 13 s each on 16 vCPUs (Intel Xeon).", "HSE06 single point, 6 runs (78 to 83 atoms): 18 to 32 s each on 16 vCPUs (Intel Xeon)."]}